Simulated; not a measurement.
{"film": "amorphous In–Ga–Zn oxide (In:Ga:Zn = 1:3:2)", "defect": "one H in an oxygen vacancy", "series": "Single H atoms in oxygen vacancies in amorphous In–Ga–Zn oxide (In:Ga:Zn = 1:3:2), from site to site", "method": "Plane-wave PAW DFT in our DFT code, at the one k-point (¼, ¼, ¼) and at the film's own fixed lattice. r²SCAN found the structures, with the middle of a smooth cutoff at 330 eV in the searches and then at 540 eV. HSE06, DD-PBE0 and HISS are single points at those structures, at 510 eV. DD-PBE0 has 1/ε∞ = 0.294 of exact exchange, by the film's calculated ε∞, and HISS is a double range-separated hybrid. An even number of electrons was relaxed without spin, and then tested for a lower magnetic state in r²SCAN, but in the hybrids only at saddles with a narrow gap. \"HSE06, relaxed\" is no single point, but has each structure converged again in HSE06. At each charge DFT relaxed starting structures about the site, and for a full shell that stayed there a learned potential proposed more. The lowest form at the site was taken, which needn't be the lowest in the cell. Where hops were searched, it then settled, step by step, into any lower minimum that it reaches with its electrons kept, either over less than 0.2 eV or, if that minimum is no hop away, by a way no higher than its lowest hop. Values are for the settled form unless they say otherwise. Only forms with the H on metal were searched, and a hydroxyl beside trapped electrons may lie lower. Further electrons count as the defect's if a metal within 4.2 Å of the H has a good share of them, so their trap may be a new bond beside it. Some starts at −1 moved metals or an O by 1 to 3 Å to make room for one, and how fast such a form arises is unknown. The learned potential followed up only the first round of those starts, and only where that gave a new or lower form. A hop moves an O or H by over 1.5 Å to another site, or changes what an H is bonded to. It keeps any trapped electrons at every minimum and saddle on its way, and in r²SCAN has a barrier back of at least 0.15 eV. Its barrier is r²SCAN's highest saddle over the start, with no zero-point energy or correction for images. Where it has several, those within 0.1 eV of that one were tested too, and some lower ones, as where its prefactor is large. Its rate adds the waiting time over any of them that lengthens the wait by a quarter or more in some method. An untested one may still be the slowest. A rate is along that one way, and counts no time in any minimum but the start. A hop's end may fall further. A single hop may be undone, so these aren't the activation energies of diffusion. Climbing-image nudged elastic bands (NEBs) ran towards the likeliest neighbouring minima. A saddle was sought at each hump, and any that converged was relaxed down both sides, until saddles, or NEBs with no hump, joined the two ends, or a few rounds had run. The lowest hops found are given, with each sort of end in turn. Rates are from harmonic transition-state theory with quantum modes and no thermal expansion, times Skodje and Truhlar's tunnelling factor for a parabolic barrier. A prefactor is one saddle's rate divided by exp(−barrier/kT), so it includes the zero-point energy, which the barrier leaves out. Every method's rate has r²SCAN's prefactor, in which any other mode within 15 cm⁻¹ of zero counts as 15. The modes are the whole cell's, at the lower cutoff. Structures and charges are r²SCAN's. In, Ga and Zn count as bonded to O within 2.65, 2.35 and 2.5 Å, and to H within 2.45, 2.2 and 2.25. A bond to O is broken or made if it passes that by 0.15 Å on both sides. Coordinates are in Å from the O, the vacant site, the H or the middle of two H.", "film's_making": "The film is modelled by 8 cubic, periodic and stoichiometric cells of 168 atoms, with no surface and no hydrogen of their own. A learned potential cooled each from a melt, at 10 K/ps from 1,900 to 700 K, at no pressure. r²SCAN relaxed the cells to zero pressure, though a cube keeps a shear stress of about 1 GPa, and aged them: it put a vacancy (neutral, and +2) or a proton at each O, or a hydride beside each metal atom, relaxed, undid that and relaxed again, and kept any form that was over 0.04 eV lower with no O–O or metal–metal bond. A wider search can still find lower ones. A sputtered or ALD film isn't made so, and its structure may differ.", "known_errors": "At 34 sites r²SCAN's search was repeated with twice the effort and another seed. Of their 50 lowest barriers, 37 stayed within 0.05 eV. The rest moved by a median of 24%, and three several-fold, mostly as the defect began in another form. At the full cutoff and with opposite finite differences, 12 hops' r²SCAN prefactors moved by 0.08 of a decade (root mean square; 20%), but the harmonic approximation itself wasn't tested. Converged again in cells eight times as large, in r²SCAN at the lower cutoff, 61 barriers moved by 0.10 eV (root mean square; 12% of their mean), and most where the defect rearranges the film widely. Nine more had saddles whose filled level lay over r²SCAN's conduction edge or within 0.3 eV of it, and at least four of those ionised. Even with their electrons kept at the defect, the nine fell by 25% on average (17% in HSE06 at those structures), and two by over 75%. At the same structures, 31 r²SCAN barriers differed in VASP by 0.05 eV (root mean square; 6%). Against the RPA at the same structures, 36 barriers of defects with H were on average 12% lower in r²SCAN, and 7 to 8% in HSE06 and DD-PBE0, while HISS's scattered by 12%. For 24 of bare vacancies, the root mean square difference was 5% in HSE06 and DD-PBE0, 10% in r²SCAN and 14% in HISS.", "lab_check": "We found no measured barrier or rate that is known to be this defect's, so these values are unchecked. Models of films' anneals and transistors' drift that were built on like calculations have missed their tests against measurements.", "cell": {"atoms": "In12 Ga36 Zn24 O96", "side_Å": 12.84, "film's_density_g/cm³": 5.48}, "site": "cell 8, site 146 (In2GaZn), an O that was chosen at random, apart from its cell's others", "charges": [{"charge": "+1", "start": {"vacant_O_site_in_the_perfect_film": {"its_metals_(and_how_many_O_each_has)": "Ga at 1.94 Å (4 O), Zn at 1.99 Å (4 O), In at 2.22 Å (6 O), In at 2.24 Å (5 O)", "Bader_charge_e": -1.29, "electron's_potential_energy_over_the_mean_at_O_eV": -0.18}, "hydrogen_is": "H on metal", "hydrogen": [{"nearest_O_Å": 2.761, "its_metals": "Zn at 1.68 Å (3 O), In at 2.05 Å (5 O)", "Bader_charge_e": -0.46}]}, "search": "36 relaxations at neighbouring places, 29 NEBs and 32 saddles", "hops": [{"hop": "from H on metal to a hydroxyl", "saddles_on_the_way": 3, "H_moves_Å": [2.58], "film's_change": {"furthest_move": "Ga by 1.29 Å", "move_over_0.5_Å": "2 Ga, 2 O and 2 Zn", "bonds_broken": "2 Ga–O and 3 Zn–O", "bonds_made": "2 Zn–O"}, "saddle": {"its_unstable_mode_moves_most": "H", "hydrogen": [{"nearest_O_Å": 1.303, "next_O_Å": 2.71, "between_those_O_Å": 2.79, "nearest_O's_metals": "Ga at 1.87 Å (4 O), In at 2.01 Å (4 O), In at 2.60 Å (6 O)", "its_metals": "Zn at 1.88 Å (3 O), In at 2.08 Å (6 O)", "Bader_charge_e": 0.03}], "atoms_within_3.5_Å_of_the_moving_H_xyz": "H 0.00 0.00 0.00; O 0.52 0.84 0.84; Zn -0.51 -1.08 -1.44; In -2.00 0.40 0.39; Ga 0.38 2.33 -0.28; In 2.22 -0.17 1.23; O -1.50 -0.51 2.20; O 0.50 1.90 -2.08; O 1.94 -2.10 0.60; O -1.44 2.58 0.25; O -2.61 -1.42 -1.04; O 3.10 0.92 -0.28; O -0.72 -0.30 -3.19; Ga 0.56 -3.25 0.16; O 0.13 -2.95 -1.60; O -2.69 1.14 -1.79; Ga -1.20 1.48 -2.88; Zn 2.89 0.10 -1.92", "imaginary_wavenumber_cm⁻¹": 1278}, "end": {"hydrogen_is": "a hydroxyl", "hydrogen": [{"nearest_O_Å": 1.028, "next_O_Å": 1.49, "between_those_O_Å": 2.51, "nearest_O's_metals": "Zn at 1.98 Å (4 O), In at 2.05 Å (4 O)", "Bader_charge_e": 0.62}], "trapped_electrons": {"of_the_highest_filled_level": "Zn with 3 O has 20% (and gains 0.51 e), In with 5 O has 12% (and gains 0.42 e), Ga with 4 O has 5% (and gains 0.11 e)", "closest_of_those_metals": "Zn–In at 2.71 Å, against 3.34 in the perfect film"}}, "end_over_the_start_eV": {"r²SCAN": 0.44, "HSE06": 0.38, "DD-PBE0": 0.46, "HISS": 0.65, "HSE06, relaxed": 0.34}, "barrier_eV": {"r²SCAN": 1.53, "HSE06": 1.56, "DD-PBE0": 1.61, "HISS": 1.69, "HSE06, relaxed": 1.54}, "barrier's_range_across_methods": {"eV": 0.15, "percent_of_their_mean": 10}, "zero-point_change_eV": -0.04, "rates": {"100 °C": {"prefactor_THz": 1100.0, "log10_of_the_rate_per_second": {"r²SCAN": -5.7, "HSE06": -6.0, "DD-PBE0": -6.7, "HISS": -7.7, "HSE06, relaxed": -5.8}, "range_in_decades": 2.1, "H's_rate_over_D's": 3.5}, "250 °C": {"prefactor_THz": 460.0, "log10_of_the_rate_per_second": {"r²SCAN": -0.1, "HSE06": -0.4, "DD-PBE0": -0.8, "HISS": -1.6, "HSE06, relaxed": -0.2}, "range_in_decades": 1.5, "H's_rate_over_D's": 2.0}, "400 °C": {"prefactor_THz": 350.0, "log10_of_the_rate_per_second": {"r²SCAN": 3.0, "HSE06": 2.9, "DD-PBE0": 2.5, "HISS": 1.9, "HSE06, relaxed": 3.0}, "range_in_decades": 1.1, "H's_rate_over_D's": 1.7}}}, {"hop": "from H on metal to a hydroxyl", "saddles_on_the_way": 1, "H_moves_Å": [2.71], "film's_change": {"furthest_move": "O by 0.43 Å", "bonds_broken": "1 In–O and 1 Zn–O"}, "saddle": {"its_unstable_mode_moves_most": "H", "hydrogen": [{"nearest_O_Å": 1.462, "its_metals": "Zn at 1.85 Å (3 O), In at 1.94 Å (4 O)", "Bader_charge_e": -0.07}], "atoms_within_3.5_Å_of_the_moving_H_xyz": "H 0.00 0.00 0.00; O -1.19 -0.67 -0.51; Zn 1.60 -0.18 -0.91; In -0.29 1.55 1.13; O 0.73 0.61 -2.44; O -1.26 2.08 -1.03; Ga -2.28 0.55 -1.41; O 1.58 -2.13 -0.78; O 0.27 -2.11 1.96; In -1.95 -2.05 0.80; O 0.27 0.78 3.00; Ga 1.83 -2.37 1.06; Ga 0.17 2.34 -2.18; Ga 0.10 -2.98 -1.59; O -2.26 1.88 1.75", "imaginary_wavenumber_cm⁻¹": 1240}, "end": {"hydrogen_is": "a hydroxyl", "hydrogen": [{"nearest_O_Å": 0.97, "next_O_Å": 2.16, "between_those_O_Å": 2.96, "nearest_O's_metals": "Ga at 1.90 Å (4 O), In at 2.11 Å (6 O)", "Bader_charge_e": 0.6}], "trapped_electrons": {"of_the_highest_filled_level": "In with 4 O has 20% (and gains 0.61 e), Zn with 3 O has 19% (and gains 0.44 e)", "closest_of_those_metals": "In–Zn at 2.93 Å, against 3.34 in the perfect film"}}, "end_over_the_start_eV": {"r²SCAN": 0.64, "HSE06": 0.57, "DD-PBE0": 0.62, "HISS": 0.78, "HSE06, relaxed": 0.57}, "barrier_eV": {"r²SCAN": 1.6, "HSE06": 1.64, "DD-PBE0": 1.71, "HISS": 1.89, "HSE06, relaxed": 1.63}, "barrier's_range_across_methods": {"eV": 0.29, "percent_of_their_mean": 17}, "zero-point_change_eV": -0.07, "rates": {"100 °C": {"prefactor_THz": 670.0, "log10_of_the_rate_per_second": {"r²SCAN": -6.7, "HSE06": -7.3, "DD-PBE0": -8.2, "HISS": -10.6, "HSE06, relaxed": -7.3}, "range_in_decades": 3.9, "H's_rate_over_D's": 3.2}, "250 °C": {"prefactor_THz": 260.0, "log10_of_the_rate_per_second": {"r²SCAN": -1.0, "HSE06": -1.4, "DD-PBE0": -2.0, "HISS": -3.8, "HSE06, relaxed": -1.3}, "range_in_decades": 2.8, "H's_rate_over_D's": 2.0}, "400 °C": {"prefactor_THz": 190.0, "log10_of_the_rate_per_second": {"r²SCAN": 2.3, "HSE06": 2.0, "DD-PBE0": 1.5, "HISS": 0.2, "HSE06, relaxed": 2.0}, "range_in_decades": 2.2, "H's_rate_over_D's": 1.7}}}, {"hop": "H moves among the metals", "saddles_on_the_way": 1, "H_moves_Å": [4.76], "film's_change": {"furthest_move": "O by 0.92 Å", "move_over_0.5_Å": "2 O", "bonds_broken": "1 In–O", "bonds_made": "1 Zn–O"}, "saddle": {"its_unstable_mode_moves_most": "H", "hydrogen": [{"nearest_O_Å": 2.23, "its_metals": "Zn at 1.53 Å (3 O)", "Bader_charge_e": -0.37}], "atoms_within_3.5_Å_of_the_moving_H_xyz": "H 0.00 0.00 0.00; Zn 1.37 -0.13 0.67; O -1.69 1.45 0.13; Zn -1.08 -1.92 0.55; In -0.26 2.16 -1.23; O -0.01 0.51 -2.48; O -2.40 -1.10 -0.68; O -0.03 -2.53 -1.03; In -1.10 -1.26 -2.32; O 1.42 -0.22 2.52; O 2.64 -1.30 -0.27; Ga -3.14 0.56 -0.65; O 1.24 3.16 -0.14; Ga 1.79 -2.76 -0.89; O -0.66 -2.29 2.51; O 3.23 1.13 0.72", "imaginary_wavenumber_cm⁻¹": 261}, "end": {"hydrogen_is": "H on metal", "hydrogen": [{"nearest_O_Å": 2.513, "its_metals": "Zn at 1.62 Å (3 O), In at 1.91 Å (5 O)", "Bader_charge_e": -0.43}]}, "end_over_the_start_eV": {"r²SCAN": 1.02, "HSE06": 0.99, "DD-PBE0": 1.0, "HISS": 1.01, "HSE06, relaxed": 0.98}, "barrier_eV": {"r²SCAN": 1.8, "HSE06": 1.82, "DD-PBE0": 1.82, "HISS": 1.87, "HSE06, relaxed": 1.81}, "barrier's_range_across_methods": {"eV": 0.07, "percent_of_their_mean": 4}, "zero-point_change_eV": -0.02, "rates": {"100 °C": {"prefactor_THz": 130.0, "log10_of_the_rate_per_second": {"r²SCAN": -10.2, "HSE06": -10.4, "DD-PBE0": -10.5, "HISS": -11.1, "HSE06, relaxed": -10.3}, "range_in_decades": 0.9, "H's_rate_over_D's": 1.1}, "250 °C": {"prefactor_THz": 150.0, "log10_of_the_rate_per_second": {"r²SCAN": -3.2, "HSE06": -3.3, "DD-PBE0": -3.4, "HISS": -3.8, "HSE06, relaxed": -3.3}, "range_in_decades": 0.6, "H's_rate_over_D's": 1.1}, "400 °C": {"prefactor_THz": 170.0, "log10_of_the_rate_per_second": {"r²SCAN": 0.7, "HSE06": 0.6, "DD-PBE0": 0.6, "HISS": 0.2, "HSE06, relaxed": 0.7}, "range_in_decades": 0.5, "H's_rate_over_D's": 1.1}}}]}], "note_on_the_runs": "A run of rough relaxations has up to four, with the time of all and the steps of the longest.", "run_times": ["rough r²SCAN relaxations of a search, in our DFT code, 9 runs (168 atoms): 373 to 580 s each on 8 vCPUs (AMD EPYC).", "rough r²SCAN bands, with their saddles and descents, in our DFT code, 29 runs (168 atoms): 117 to 1,956 s each on 8 vCPUs (AMD EPYC).", "r²SCAN saddle search and single point, in our DFT code, 3 runs (168 atoms): 260 to 359 s each on 8 vCPUs (AMD EPYC).", "single points in HSE06, DD-PBE0, HISS, with the search for lower states, in our DFT code, 6 runs (168 atoms): 38 to 109 s each on one H200.", "HSE06 saddle search and single point, in our DFT code, 3 runs (168 atoms): 30 to 33 s each on one H200.", "r²SCAN relaxation and single point, in our DFT code, 3 runs (168 atoms): 227 to 288 s each on 8 vCPUs (AMD EPYC).", "HSE06 relaxation and single point, in our DFT code, 3 runs (168 atoms): 28 to 33 s each on one H200.", "the whole cell's rough r²SCAN force constants, by finite differences, in our DFT code, 4 runs (168 atoms): 165 to 206 s each on one H200."]}